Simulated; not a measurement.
{"reaction": "TaI5 + SiHCl → Ta(SiHClI)I4", "what": "Insertion in the gas: SiHCl inserts into the Ta–I bond.", "about": "One reaction of two uncharged molecules in the gas. The first is a precursor for atomic layer or chemical vapour deposition, a fragment of one or the product of its earlier exchanges, and the other a co-reactant, etchant, by-product or radical that it may meet. Such reactions run where doses overlap, and are only analogues of those on a surface. The reaction was listed by rule, so the same pair may react faster in another way, and its molecules may never have been made. Each is taken as a monomer, though some, such as BH3 and many of Al's, dimerise. Formulas show which atoms are joined, and no multiple bonds.", "method": {"program": "PySCF 2.15.1, in Gaussian basis sets with density fitting. Elements beyond Kr have scalar-relativistic core potentials, and lighter ones no relativity.", "search": "The learned potential OrbMol-v2 searched each molecule's shapes, conformers and spins. It sought the path from random guesses with the bonds half made, and by drawing the free molecules together, and followed each saddle down on both sides. Isomers of one complex are taken to interconvert freely.", "structures": "The lowest few forms of each molecule and the lowest path's saddles were relaxed in ωB97X-D3(BJ), in def2-TZVP with def2-SVP on C and H. So were that path's intermediates, and the reactants' complex and the deepest one where the potential binds them by over 34 kJ/mol, in one whole spin. That functional also gave the harmonic vibrations (by finite differences), the dipoles, the Mayer bond orders and the Hirshfeld charges, whose free atoms are spherical, spin-restricted Hartree–Fock ones.", "energies": "Single points on those structures in def2-TZVPD, with no counterpoise correction. ωB97M-V is the main method, and each molecule has the spin that is lowest in it. Open shells are unrestricted, and so is a singlet saddle, pair's complex or molecule with a partly filled d shell, where ωB97X-D3(BJ) finds that lower. Those states were tested for stability only in that functional, from which the others start. The d⁰ molecules of Cr, Ru and Os were tested too, unless a doubt says otherwise, but are taken as open shells only where all four functionals prefer that by 8 kJ/mol or more, since exact exchange favours it. Other singlet molecules are restricted and untested. r²SCAN has no exact exchange, and usually puts barriers too low. Spin–orbit coupling is left out, but for the levels of free O, OH and halogen atoms, which are from separate first-order PBE0 runs in our DFT code.", "thermal_terms": "Ideal gases at 1 bar, of rigid rotors with unscaled harmonic vibrations, each in one conformer. The entropy of modes under about 100 cm⁻¹ is damped by Grimme's formula. All the methods share these terms.", "rates": "Transition-state theory from the free reactants over each saddle, with Eckart's tunnelling. That is in series with their meeting, as hard spheres 5 Å across, and with the products' parting, by detailed balance with such a meeting (or for a single product, with its falling apart at kT/h). They're forward rates, in the limit of high pressure, with any complex in a steady state. An error of 10 kJ/mol changes one eightfold at 300 °C. The shared entropies' error can be tenfold too, and isn't in the spread."}, "known_errors": ["Against measurements on small molecules, ωB97M-V missed three of our five marks. Its reaction enthalpies are off by 7 kJ/mol on average (8%) in 27 cases with no transition metal, which passed, and by 20 (24%) in 14 with one, which missed. Its 16 rates of abstraction are off threefold on average, which passed. Its 12 other rates are off twentyfold, and their changes between like cases by 106%, which missed. The worst are its only two of transition metals: Ti(NMe2)4 with NH3 is ten million times too slow, for no known reason, and Fe(CO)4 with H2, which changes spin, 20,000 times too fast. Its 20 activation energies are off by 7 kJ/mol (42%), which missed. In that order CCSD(T), which lacks that Ti case, is off by 6%, 16%, elevenfold, eightfold and 21%. Four more cases have no calculated rate. Nearly all the rates are of silanes and germanes, and none is of Mo, W, Ru, Rh or Ir, nor of an exchange between centres, a silylation, an addition to an oxo or a transfer of O.", "In 47 random cases with a rate, most of them small, a separate search from other random starts gave one over ten times higher in 1 (2%), by 300,000 times, and over ten times lower in 2.", "DFT refines only the potential's lowest saddle for a stage, unless that fails. "], "molecules": {"TaI5": {"spin": "singlet", "reacting_bonds": ["Ta–I 2.61 Å, order 1.26"], "charges_e": ["Ta +0.34"], "dipole_D": 0.01, "symmetry_number": 6}, "SiHCl": {"spin": "singlet", "dipole_D": 1.05, "symmetry_number": 1}, "Ta(SiHClI)I4": {"spin": "singlet", "reacting_bonds": ["Ta–Si 2.56 Å, order 0.88", "Si–I 2.48 Å, order 0.92"], "charges_e": ["Ta +0.24", "Si +0.15"], "dipole_D": 0.36, "symmetry_number": 1}}, "the_parted_bond_in_the_product": "Ta–I 3.00 Å, order 0.50", "reaction_enthalpy_at_298_K_kJ_mol": {"ωB97M-V": -188.3, "PW6B95-D3(BJ)": -202.6, "PBE0-D3(BJ)": -208.0, "r²SCAN-D4": -193.3, "range": "19.7 kJ/mol, 10% of their mean size", "signs": "agree"}, "of_which_zero_point_kJ_mol": 10.8, "reaction_entropy_at_298_K_J_mol_K": -172.0, "ωB97M-V_reaction_free_energy_at_1_bar_kJ_mol": {"100 °C": -123.4, "200 °C": -105.4, "300 °C": -87.5, "400 °C": -69.7}, "paths": [{"whole_spin": "singlet", "tries": 64, "path": "The lowest found. A lower one may exist.", "stages": [{"no_barrier": "On the potential the free reactants can fall together into the product with no barrier. ωB97X-D3(BJ) single points at 24 places on that approach, from +9 to -241 kJ/mol over those molecules in their lowest spins, show none over 4 kJ/mol, though one between two of them wouldn't show, and that functional and basis tend to bind more than ωB97M-V does."}], "lowest_complexes_found": [{"what": "the reactants' complex", "enthalpy_over_the_free_reactants_at_298_K_kJ_mol": {"ωB97M-V": -114.9, "PW6B95-D3(BJ)": -132.7, "PBE0-D3(BJ)": -132.9, "r²SCAN-D4": -120.3, "range": "18.0 kJ/mol, 14% of their mean size", "signs": "agree"}, "entropy_at_298_K_J_mol_K": -169.3, "parting": ["Ta–I 2.82 Å, order 0.69"], "forming": ["Ta–Si 3.26 Å, order 0.23", "Si–I 2.64 Å, order 0.74"], "other_bonds_between_the_two": ["Ta–H 1.92 Å, order 0.42"], "charge_on_the_first_reactants_atoms_e": 0.1}]}], "rates": {"no_saddle": "The methods enter only by the reaction's free energy, so their agreement says nothing of the rate's error.", "°C": [100, 200, 300, 400], "log10_rate_constant_cm3_per_molecule_and_s": {"hard spheres": [-9.5, -9.5, -9.5, -9.4]}, "ωB97M-V_log10_chance_per_collision": [0.0, 0.0, 0.0, 0.0], "ωB97M-V_limited_at_300_°C_by": "the reactants' meeting, so this is only a ceiling, and the need to line up can make the real rate far lower"}, "doubts": ["A single product has to lose its energy in collisions, so at a reactor's low pressure the rate can be far lower, or the product may fall apart in another way."], "notes_on_the_results": {"doubts": ["In the product the parted bond is only 0.39 Å longer than it was, so some of it remains, as a bridge or as in a σ complex."]}, "run_times": ["search over shapes, conformers and spins, with the learned potential OrbMol-v2, 3 runs (3 to 9 atoms): 14 to 34 s each on 4 vCPUs (AMD EPYC).", "ωB97X-D3(BJ) relaxations and vibrations, and single points in four functionals, in PySCF (6 atoms): 1,069 s on 8 vCPUs (AMD EPYC).", "ωB97X-D3(BJ) relaxations and vibrations, and single points in four functionals, in PySCF (3 atoms): 33 s on 4 vCPUs (AMD EPYC).", "ωB97X-D3(BJ) relaxations and vibrations, and single points in four functionals, in PySCF (9 atoms): 4,256 s on 16 vCPUs (AMD EPYC).", "search for a reaction's path, with the learned potential OrbMol-v2 (9 atoms): 156 s on 16 vCPUs (AMD EPYC).", "ωB97X-D3(BJ) single points along a path, in PySCF (9 atoms): 604 s on 16 vCPUs (AMD EPYC).", "ωB97X-D3(BJ) relaxation of a complex, its vibrations, and single points in four functionals, in PySCF (9 atoms): 2,712 s on 16 vCPUs (AMD EPYC)."]}